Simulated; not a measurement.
{"series": "Selective deposition: each precursor on a layer of SiMe₂(nBu)(NMe₂) [butyl(dimethylamino)dimethylsilane] on amorphous HfO₂ with 6.7 OH per nm²", "what_changes": "the precursor", "about": "These values are gathered from the members' own records, and the series may have further members that aren't given here. A pair of members is compared in the methods that have both. The methods disagree on it if two put it in opposite orders, each by more than any stated margin, and it's otherwise too close to tell if one is within that margin. Signs are counted likewise. A percentage is null where the mean size is within the margin. Agreement between methods doesn't show that they're right.", "quantities": [{"quantity": "the whole precursor's adsorption energy on the full layer, in eV", "methods_and_checks": ["Plane-wave PAW DFT on slabs in the DFT code. Learned potentials proposed the structures, r²SCAN+rVV10 converged them, and any other method is a single point on those. Energies have no zero-point terms. Each member has the fastest of its searched reactions, by transition-state theory at 250 °C and 10 Pa, so the sort can change along the series. A product can fall back until its by-product leaves, or until a further step uses it up, which is assumed to take a second. An H atom that splits off an arriving molecule on a metal is assumed not to return. The layer is one packing in a small periodic cell, on an ideal slab, and a missing molecule repeats in every cell. A real layer has a range of gaps, and boundaries and dirt, and can spread aside to make room. A co-reactant can also change it, as by hydrolysing a silane's remaining ligands. So these numbers don't say whether a real film grows. No barrier in a layer has been checked against a measurement. Forty cases on layers were searched again, from another seed and with twice the effort. In r²SCAN+rVV10, 76 bound states moved by 0.06 eV on average (5% of the binding), and three were lower by 0.2 to 0.9 eV. 126 reactions' tops moved by 0.15 eV (13% of their mean distance from the gas's level): 12 were lower by 0.2 to 1.3 eV, and 14 higher by 0.2 to 1.0. So the fastest rate at 250 °C moved over a hundredfold on 17 of 75 faces. Both searches share their potentials and their rules for sites, and can miss the same path. These are calculated steps on ideal slabs, and no forecast of whether or where a film grows, even where the methods agree. A rule that we built on such steps called 22 of 50 published cases of selective deposition rightly (44%), where always saying “no selectivity” gets 25."], "members": [{"member": "HfCl₄ [hafnium tetrachloride]", "r²SCAN+rVV10": -0.48, "rev-vdW-DF2": -0.46, "optB88-vdW": -0.7, "HSE06-D3(BJ)": -0.63, "ωB97M-V": -0.55}, {"member": "HfCp(NMe₂)₃ [(cyclopentadienyl)tris(dimethylamido)hafnium]", "r²SCAN+rVV10": -0.75, "rev-vdW-DF2": -0.7, "optB88-vdW": -1.07, "HSE06-D3(BJ)": -0.82, "ωB97M-V": -0.88}]}, {"quantity": "the energy of the fastest reaction's top on the full layer, from the reactants, in eV"}, {"quantity": "the whole precursor's adsorption energy on the layer with one molecule missing, in eV", "methods_and_checks": ["Plane-wave PAW DFT on slabs in the DFT code. Learned potentials proposed the structures, r²SCAN+rVV10 converged them, and any other method is a single point on those. Energies have no zero-point terms. Each member has the fastest of its searched reactions, by transition-state theory at 250 °C and 10 Pa, so the sort can change along the series. A product can fall back until its by-product leaves, or until a further step uses it up, which is assumed to take a second. An H atom that splits off an arriving molecule on a metal is assumed not to return. The layer is one packing in a small periodic cell, on an ideal slab, and a missing molecule repeats in every cell. A real layer has a range of gaps, and boundaries and dirt, and can spread aside to make room. A co-reactant can also change it, as by hydrolysing a silane's remaining ligands. So these numbers don't say whether a real film grows. No barrier in a layer has been checked against a measurement. Forty cases on layers were searched again, from another seed and with twice the effort. In r²SCAN+rVV10, 76 bound states moved by 0.06 eV on average (5% of the binding), and three were lower by 0.2 to 0.9 eV. 126 reactions' tops moved by 0.15 eV (13% of their mean distance from the gas's level): 12 were lower by 0.2 to 1.3 eV, and 14 higher by 0.2 to 1.0. So the fastest rate at 250 °C moved over a hundredfold on 17 of 75 faces. Both searches share their potentials and their rules for sites, and can miss the same path. These are calculated steps on ideal slabs, and no forecast of whether or where a film grows, even where the methods agree. A rule that we built on such steps called 22 of 50 published cases of selective deposition rightly (44%), where always saying “no selectivity” gets 25."], "members": [{"member": "HfCl₄ [hafnium tetrachloride]", "r²SCAN+rVV10": -1.65, "rev-vdW-DF2": -1.39, "optB88-vdW": -1.65, "HSE06-D3(BJ)": -1.74, "ωB97M-V": -1.8}, {"member": "HfCp(NMe₂)₃ [(cyclopentadienyl)tris(dimethylamido)hafnium]", "r²SCAN+rVV10": -0.96, "rev-vdW-DF2": -0.85, "optB88-vdW": -1.24, "HSE06-D3(BJ)": -1.03, "ωB97M-V": -1.1}]}, {"quantity": "the energy of the fastest reaction's top on the layer with one molecule missing, from the reactants, in eV"}]}